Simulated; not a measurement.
{"material": "Pmn2₁ WTe₂(001) on Pnma BaCO₃(001)", "family": "metals on semiconductors and insulators", "design": {"substrate": "BaCO3", "film": "WTe2", "fit": 1}, "method": "One abrupt interface between two stoichiometric slabs in vacuum, at 0 K, with the film strained to the substrate. Indices are on the axes of each space group's standard setting. Each crystal was relaxed beforehand in r²SCAN+rVV10 in VASP. The learned potential PET-MAD ranked its faces and endings, and with D3 chose the arrangement, and but for magnetic metals and some other magnets set the film's thinning and inner displacements and each slab's far face, which DFT holds as they are. r²SCAN+rVV10 in our DFT code (PAW, 480 eV, dipole correction) relaxed up to 6 Å on each side of the interface, and the same atoms of each slab alone, for up to three pairs of endings. The values are those of the pair with the highest work of separation less the cost of its two cuts, which is the potential's less what the bare slabs gain in DFT. Band edges are those of the unstrained bulk crystals in HSE06, plus any spin–orbit shift from r²SCAN in VASP, lined up by the atoms' potentials in each slab's middle, and followed to the interface along any field there.", "check_against_measurements": {"summary": "The barriers were compared with published measurements on 249 pairs, whatever face was measured and with a pair's two barriers related by its measured gap, and were 0.45 eV off for electrons and 0.53 for holes (root mean square), with the largest misses on wide gaps. Their differences between two substrates under one metal beat predicting none, though for electrons only narrowly without the gaps of over 5 eV, but those between two metals on one substrate didn't: they were 0.44 eV off against 0.38, though 70% of those measured at 0.2 eV or more had the right sign. The works were compared with those of 62 pairs, mostly from liquid drops on ceramics or glass and then raised by 28% (the median by which the solid metals' calculated surface energies exceed their liquids' measured surface tensions), and were 0.76 J/m² too high on average, most of all on nitrides, SiC and diamond, and their differences were worse than predicting none (1.04 against 0.54 J/m²). The dipole is unchecked. Where two metals' barriers were calculated to differ by 0.65 eV or more, the measured difference was typically a third of that, so a ranking of metals is the calculation's, and may not hold in real contacts. The 25 electron barriers that were calculated at 0.6 eV or less, with 1.5 eV or more for holes, were 0.5 eV too low on average. About a fifth of the library was added after this comparison: most of its magnets, ordered alloys and semimetals, every crystal of over 24 atoms, and those with Pr, Nd or a noble gas. Eleven electron barriers with those metals, seven of them Cr's, were then 0.77 eV off, or 0.43 without Cr on BN, which was 2.2 eV too low. Three more were stopped unfinished.", "properties": {"electron barrier": {"bar": "missed, with an error in a change of substrate of 0.63 eV, against a bar of 0.40 and 1.31 for predicting no change", "least_change_taken_as_resolved": "0.65 eV"}, "hole barrier": {"bar": "missed, with an error in a change of substrate of 0.80 eV, against a bar of 0.40 and 1.71 for predicting no change", "least_change_taken_as_resolved": "0.8 eV"}}, "failed": {"a barrier's change between two metals on one substrate": "an error of 0.44 eV, against a bar of 0.40 and 0.38 for predicting no change", "work of separation": "an error in a change of 1.04 J/m², against a bar of 0.45 and 0.54 for predicting no change"}}, "known_limit": "Against measurements of liquid metals on crystals with a gap, this method's works of separation did worse than predicting no change. They are those of ideal, clean faces, and can be many times the measured ones, above all on diamond, SiC and nitrides.", "warnings": ["Nothing tests how far the two crystals would react in time, or whether this interface could be grown. Other faces, endings or oxygen contents can give very different values."], "caution": "Some of these results are doubtful; see the notes after them.", "substrate": {"formula": "BaCO3", "space_group": "Pnma", "lattice_lengths_A": [6.271, 5.323, 8.919], "face": "(001)", "cells_in_the_ending": 1, "outer_planes_before_relaxing": "BaO, O₂ at 0.9 Å, C₂ at 1.5 Å, O₂ at 2.1 Å", "on_the_relaxed_bare_face": "each element's outermost atom lies at a depth of 0.0 Å for O, 0.1 Å for Ba and 1.3 Å for C", "hse06_gap_eV": 6.26, "r2scan_rvv10_gap_without_spin_orbit_coupling_eV": 4.91, "spin_orbit_coupling_included": true, "bare_ionisation_energy_eV": 5.48, "bare_electron_affinity_eV": -0.79}, "film": {"formula": "WTe2", "space_group": "Pmn2_1", "lattice_lengths_A": [3.497, 6.279, 14.387], "face": "(001)", "cells_in_the_ending": 1, "outer_planes_before_relaxing": "Te, Te at 0.6 Å, W₂ at 2.1 Å", "on_the_relaxed_bare_face": "each element's outermost atom lies at a depth of 0.0 Å for Te and 2.0 Å for W", "note": "The lattice lengths are the unstrained crystal's, and the bare levels the strained film's.", "bare_work_function_eV": 4.72}, "fit": "3 cells of WTe₂(001) on 2 of BaCO₃(001), with [010] along [100], in 66.8 Å² and 136 atoms; the film is strained by +1.5% and −0.1% in the plane and −0.9% along its normal", "values": {"electron_barrier_eV": 4.82, "hole_barrier_eV": 1.45, "work_of_separation_J_per_m2": 0.32, "shortest_distance_across_A": 3.47, "interface_dipole_eV": 0.68}, "standard_errors": {}, "definitions": {"electron_barrier_eV": "The substrate's conduction edge less the Fermi level.", "hole_barrier_eV": "The Fermi level less the substrate's valence edge.", "work_of_separation_J_per_m2": "The energy to part the interface into two relaxed slabs, with the film still strained.", "shortest_distance_across_A": "The shortest distance between an atom of the substrate and one of the film.", "interface_dipole_eV": "How far joining raises the film's levels against the substrate's, from where a common vacuum level puts them."}, "search": ["the learned potential PET-MAD, with D3's dispersion, relaxed 32 placings, and has a work of separation of 0.39 J/m² for this one", "BaCO₃ ends, before relaxing and in one cell of its face, in BaO, O₂ at 0.9 Å, C₂ at 1.5 Å, O₂ at 2.1 Å", "WTe₂ ends, before relaxing and in one cell of its face, in Te, Te at 0.6 Å, W₂ at 2.1 Å"], "other_endings": [], "bonding": "shortest distance across 3.47 Å (Te–O, the film's atom first); contacts within 1.17 times their covalent radii and 0.7 Å of both atoms' shortest: Te–Ba 6.0 per nm² at 3.55–4.12 Å", "structure": {"cell_A": [[0.0, 6.271, 0.0], [-10.646, 0.0, 0.0], [0.0, 0.0, 48.0]], "symbols": "Ba O O O C C O O O Ba Ba O O O C C O O O Ba Ba O O O C C O O O Ba Ba O O O C C O O O Ba Ba O O O C C O O O Ba Ba O O O C C O O O Ba Ba O O O C C O O O Ba Ba O O O C C O O O Ba Ba O O O C C O O O Ba Ba O O O C C O O O Ba Te Te W W Te Te Te Te W W Te Te Te Te W W Te Te Te Te W W Te Te Te Te W W Te Te Te Te W W Te Te", "substrate_atoms": 100, "positions_from_the_learned_potential_A": [[-3.99, 1.69, 6.84], [-1.33, 0.77, 6.74], [-0.21, 3.61, 7.61], [-2.46, 3.62, 7.61], [-1.33, 0.59, 8.0], [-1.33, 3.67, 8.23], [-0.22, 0.53, 8.66], [-2.44, 0.54, 8.67], [-1.33, 3.78, 9.53], [-3.99, 4.75, 9.64], [-1.33, 1.55, 11.11], [-3.99, 2.55, 11.26], [-5.11, 5.74, 12.01], [-2.87, 5.74, 12.01], [-3.99, 2.61, 12.55], [-3.99, 5.74, 12.66], [-5.11, 2.61, 13.2], [-2.87, 2.61, 13.2], [-3.99, 5.69, 13.95], [-1.33, 4.68, 14.09], [-3.99, 1.59, 15.58], [-1.33, 0.58, 15.72], [-0.21, 3.66, 16.47], [-2.45, 3.66, 16.47], [-1.33, 0.53, 17.01], [-1.33, 3.66, 17.12], [-0.21, 0.53, 17.66], [-2.45, 0.53, 17.66], [-1.33, 3.71, 18.41], [-3.99, 4.73, 18.54], [-1.33, 1.54, 20.04], [-3.99, 2.56, 20.18], [-5.11, 5.74, 20.93], [-2.87, 5.74, 20.93], [-3.99, 2.61, 21.47], [-3.99, 5.74, 21.58], [-5.11, 2.61, 22.12], [-2.87, 2.61, 22.12], [-3.99, 5.69, 22.86], [-1.33, 4.69, 23.03], [-4.0, 1.6, 24.51], [-1.32, 0.65, 24.6], [-0.22, 3.66, 25.41], [-2.45, 3.67, 25.4], [-1.33, 0.52, 25.89], [-1.34, 3.7, 26.07], [-0.21, 0.46, 26.52], [-2.46, 0.47, 26.5], [-1.34, 3.81, 27.33], [-3.98, 4.81, 27.31], [-9.31, 1.69, 6.84], [-6.66, 0.77, 6.74], [-5.53, 3.61, 7.61], [-7.78, 3.62, 7.61], [-6.65, 0.59, 8.0], [-6.66, 3.67, 8.23], [-5.54, 0.53, 8.66], [-7.77, 0.54, 8.67], [-6.66, 3.78, 9.53], [-9.32, 4.75, 9.64], [-6.65, 1.55, 11.11], [-9.32, 2.55, 11.26], [-10.44, 5.74, 12.01], [-8.19, 5.74, 12.01], [-9.31, 2.61, 12.55], [-9.31, 5.74, 12.66], [-10.44, 2.61, 13.2], [-8.19, 2.61, 13.2], [-9.31, 5.69, 13.95], [-6.65, 4.68, 14.09], [-9.31, 1.59, 15.58], [-6.65, 0.58, 15.72], [-5.53, 3.66, 16.47], [-7.77, 3.66, 16.47], [-6.65, 0.53, 17.01], [-6.65, 3.66, 17.12], [-5.53, 0.53, 17.66], [-7.77, 0.53, 17.66], [-6.65, 3.71, 18.41], [-9.31, 4.73, 18.54], [-6.65, 1.54, 20.04], [-9.31, 2.56, 20.18], [-10.44, 5.74, 20.93], [-8.19, 5.74, 20.93], [-9.31, 2.61, 21.47], [-9.31, 5.74, 21.58], [-10.44, 2.61, 22.12], [-8.19, 2.61, 22.12], [-9.31, 5.69, 22.86], [-6.66, 4.69, 23.04], [-9.31, 1.6, 24.52], [-6.67, 0.62, 24.65], [-5.54, 3.67, 25.43], [-7.77, 3.68, 25.44], [-6.66, 0.52, 25.95], [-6.65, 3.71, 26.1], [-5.53, 0.48, 26.55], [-7.78, 0.49, 26.59], [-6.66, 3.85, 27.36], [-9.34, 4.8, 27.33], [-6.25, 4.26, 41.26], [-4.48, 1.09, 40.65], [-4.48, 4.86, 39.29], [-6.26, 2.64, 39.08], [-6.26, 0.14, 37.74], [-4.48, 3.24, 37.11], [-4.48, 0.46, 34.11], [-6.31, 3.69, 33.58], [-6.38, 6.19, 32.2], [-4.6, 2.13, 32.0], [-4.52, 4.66, 30.77], [-6.28, 1.51, 30.0], [-9.8, 4.26, 41.26], [-8.03, 1.09, 40.65], [-8.02, 4.86, 39.29], [-9.81, 2.64, 39.08], [-9.81, 0.14, 37.74], [-8.03, 3.24, 37.11], [-8.05, 0.56, 34.2], [-9.79, 3.71, 33.58], [-9.78, 6.18, 32.2], [-8.05, 2.15, 31.98], [-8.03, 4.63, 30.63], [-9.77, 1.49, 29.97], [-2.7, 4.26, 41.26], [-0.93, 1.09, 40.65], [-0.93, 4.86, 39.29], [-2.71, 2.64, 39.08], [-2.71, 0.14, 37.74], [-0.94, 3.24, 37.11], [-0.89, 0.54, 34.18], [-2.68, 3.65, 33.48], [-2.59, 6.2, 32.2], [-0.79, 2.15, 31.98], [-0.88, 4.65, 30.62], [-2.71, 1.58, 30.09]], "relaxed_positions_A": [[-3.99, 1.69, 6.84], [-1.33, 0.77, 6.74], [-0.21, 3.61, 7.61], [-2.46, 3.62, 7.61], [-1.33, 0.59, 8.0], [-1.33, 3.67, 8.23], [-0.22, 0.53, 8.66], [-2.44, 0.54, 8.67], [-1.33, 3.78, 9.53], [-3.99, 4.75, 9.64], [-1.33, 1.55, 11.11], [-3.99, 2.55, 11.26], [-5.11, 5.74, 12.01], [-2.87, 5.74, 12.01], [-3.99, 2.61, 12.55], [-3.99, 5.74, 12.66], [-5.11, 2.61, 13.2], [-2.87, 2.61, 13.2], [-3.99, 5.69, 13.95], [-1.33, 4.68, 14.09], [-3.99, 1.59, 15.58], [-1.33, 0.58, 15.72], [-0.21, 3.66, 16.47], [-2.45, 3.66, 16.47], [-1.33, 0.53, 17.01], [-1.33, 3.66, 17.12], [-0.21, 0.53, 17.66], [-2.45, 0.53, 17.66], [-1.33, 3.71, 18.41], [-3.99, 4.73, 18.54], [-1.33, 1.54, 20.04], [-3.99, 2.56, 20.18], [-5.11, 5.74, 20.93], [-2.87, 5.74, 20.93], [-3.99, 2.61, 21.47], [-3.99, 5.74, 21.58], [-5.11, 2.61, 22.12], [-2.87, 2.61, 22.12], [-3.99, 5.69, 22.86], [-1.33, 4.69, 23.0], [-4.0, 1.59, 24.49], [-1.32, 0.62, 24.62], [-0.2, 3.67, 25.4], [-2.44, 3.65, 25.38], [-1.33, 0.53, 25.92], [-1.32, 3.68, 26.05], [-0.21, 0.5, 26.56], [-2.46, 0.5, 26.54], [-1.34, 3.79, 27.32], [-3.98, 4.79, 27.21], [-9.31, 1.69, 6.84], [-6.66, 0.77, 6.74], [-5.53, 3.61, 7.61], [-7.78, 3.62, 7.61], [-6.65, 0.59, 8.0], [-6.66, 3.67, 8.23], [-5.54, 0.53, 8.66], [-7.77, 0.54, 8.67], [-6.66, 3.78, 9.53], [-9.32, 4.75, 9.64], [-6.65, 1.55, 11.11], [-9.32, 2.55, 11.26], [-10.44, 5.74, 12.01], [-8.19, 5.74, 12.01], [-9.31, 2.61, 12.55], [-9.31, 5.74, 12.66], [-10.44, 2.61, 13.2], [-8.19, 2.61, 13.2], [-9.31, 5.69, 13.95], [-6.65, 4.68, 14.09], [-9.31, 1.59, 15.58], [-6.65, 0.58, 15.72], [-5.53, 3.66, 16.47], [-7.77, 3.66, 16.47], [-6.65, 0.53, 17.01], [-6.65, 3.66, 17.12], [-5.53, 0.53, 17.66], [-7.77, 0.53, 17.66], [-6.65, 3.71, 18.41], [-9.31, 4.73, 18.54], [-6.65, 1.54, 20.04], [-9.31, 2.56, 20.18], [-10.44, 5.74, 20.93], [-8.19, 5.74, 20.93], [-9.31, 2.61, 21.47], [-9.31, 5.74, 21.58], [-10.44, 2.61, 22.12], [-8.19, 2.61, 22.12], [-9.31, 5.69, 22.86], [-6.66, 4.69, 23.02], [-9.31, 1.59, 24.5], [-6.66, 0.59, 24.67], [-5.56, 3.66, 25.4], [-7.79, 3.68, 25.42], [-6.66, 0.54, 25.97], [-6.67, 3.71, 26.08], [-5.53, 0.52, 26.58], [-7.78, 0.52, 26.61], [-6.65, 3.84, 27.34], [-9.34, 4.8, 27.28], [-6.23, 4.43, 41.35], [-4.46, 1.27, 40.74], [-4.46, 5.04, 39.38], [-6.24, 2.82, 39.17], [-6.24, 0.32, 37.83], [-4.47, 3.42, 37.21], [-4.46, 0.55, 34.19], [-6.24, 3.72, 33.58], [-6.25, 6.22, 32.24], [-4.47, 2.16, 32.01], [-4.47, 4.65, 30.73], [-6.24, 1.55, 30.03], [-9.78, 4.43, 41.35], [-8.01, 1.27, 40.74], [-8.01, 5.04, 39.38], [-9.79, 2.82, 39.17], [-9.79, 0.32, 37.83], [-8.01, 3.42, 37.21], [-8.02, 0.56, 34.19], [-9.79, 3.73, 33.55], [-9.79, 6.23, 32.22], [-8.01, 2.17, 32.0], [-8.0, 4.66, 30.69], [-9.78, 1.58, 30.02], [-2.68, 4.43, 41.35], [-0.91, 1.27, 40.74], [-0.91, 5.04, 39.38], [-2.69, 2.82, 39.17], [-2.7, 0.32, 37.83], [-0.92, 3.42, 37.21], [-0.91, 0.57, 34.18], [-2.68, 3.72, 33.56], [-2.68, 6.23, 32.23], [-0.91, 2.18, 31.99], [-0.91, 4.67, 30.65], [-2.69, 1.57, 30.02]], "largest_force_eV_per_A": 0.206}, "notes_on_the_results": {"warnings": ["WTe₂ has few states at its Fermi level, which its faces, strain or doping can therefore move, and it's calculated without spin–orbit coupling."]}, "run_times": ["structure search with the learned potential PET-MAD and D3 (136 atoms): 266 s on 16 vCPUs (Intel Xeon).", "r²SCAN+rVV10 potentials and edges of a bulk crystal in our DFT code (20 atoms): 6 s on 16 vCPUs (AMD EPYC).", "HSE06 band edges of a bulk crystal in our DFT code (20 atoms): 8 s on 16 vCPUs (AMD EPYC).", "r²SCAN+rVV10 relaxation of a slab in our DFT code, 3 runs (36 to 136 atoms): 114 to 1,356 s each on 16 vCPUs (Intel Xeon).", "r²SCAN+rVV10 single point of a slab in our DFT code, 2 runs (100 to 136 atoms): 166 to 346 s each on 60 vCPUs (AMD EPYC, Intel Xeon).", "r²SCAN+rVV10 single point of a slab in our DFT code (36 atoms): 125 s on 16 vCPUs (Intel Xeon)."]}